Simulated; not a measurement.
{"reaction": "VCl4 + Si2Cl6 → V(SiCl3)Cl3 + SiCl4", "what": "Silylation in the gas: Cl on V changes places with SiCl3 on the Si of Si2Cl6.", "about": "One reaction of two uncharged molecules in the gas. The first is a precursor for atomic layer or chemical vapour deposition, a fragment of one or the product of its earlier exchanges, and the other a co-reactant, etchant, by-product or radical that it may meet. Such reactions run where doses overlap, and are only analogues of those on a surface. The reaction was listed by rule, so the same pair may react faster in another way, and its molecules may never have been made. Each is taken as a monomer, though some, such as BH3 and many of Al's, dimerise. Formulas show which atoms are joined, and no multiple bonds.", "method": {"program": "PySCF 2.15.1, in Gaussian basis sets with density fitting. Elements beyond Kr have scalar-relativistic core potentials, and lighter ones no relativity.", "search": "The learned potential OrbMol-v2 searched each molecule's shapes, conformers and spins. It sought the path from random guesses with the bonds half made, and by drawing the free molecules together, and followed each saddle down on both sides. Isomers of one complex are taken to interconvert freely.", "structures": "The lowest few forms of each molecule and the lowest path's saddles were relaxed in ωB97X-D3(BJ), in def2-TZVP with def2-SVP on C and H. So were that path's intermediates, and the reactants' complex and the deepest one where the potential binds them by over 34 kJ/mol, in one whole spin. That functional also gave the harmonic vibrations (by finite differences), the dipoles, the Mayer bond orders and the Hirshfeld charges, whose free atoms are spherical, spin-restricted Hartree–Fock ones.", "energies": "Single points on those structures in def2-TZVPD, with no counterpoise correction. ωB97M-V is the main method, and each molecule has the spin that is lowest in it. Open shells are unrestricted, and so is a singlet saddle, pair's complex or molecule with a partly filled d shell, where ωB97X-D3(BJ) finds that lower. Those states were tested for stability only in that functional, from which the others start. The d⁰ molecules of Cr, Ru and Os were tested too, unless a doubt says otherwise, but are taken as open shells only where all four functionals prefer that by 8 kJ/mol or more, since exact exchange favours it. Other singlet molecules are restricted and untested. r²SCAN has no exact exchange, and usually puts barriers too low. Spin–orbit coupling is left out, but for the levels of free O, OH and halogen atoms, which are from separate first-order PBE0 runs in our DFT code.", "CCSD(T)": "On restricted Hartree–Fock orbitals with a frozen core, in def2-TZVPP, plus MP2's change on going to def2-QZVPP. It isn't extrapolated to a complete basis. Transition metals' outer s and p shells, and the d shells of Ga to Br and In to I, are correlated in these valence bases with no counterpoise correction, which overbinds their saddles and complexes (by up to 26 kJ/mol, or 39%, in a few tests in MP2).", "thermal_terms": "Ideal gases at 1 bar, of rigid rotors with unscaled harmonic vibrations, each in one conformer. The entropy of modes under about 100 cm⁻¹ is damped by Grimme's formula. All the methods share these terms.", "rates": "Transition-state theory from the free reactants over each saddle, with Eckart's tunnelling. That is in series with their meeting, as hard spheres 5 Å across, and with the products' parting, by detailed balance with such a meeting (or for a single product, with its falling apart at kT/h). They're forward rates, in the limit of high pressure, with any complex in a steady state. An error of 10 kJ/mol changes one eightfold at 300 °C. The shared entropies' error can be tenfold too, and isn't in the spread."}, "known_errors": ["Against measurements on small molecules, ωB97M-V missed three of our five marks. Its reaction enthalpies are off by 7 kJ/mol on average (8%) in 27 cases with no transition metal, which passed, and by 20 (24%) in 14 with one, which missed. Its 16 rates of abstraction are off threefold on average, which passed. Its 12 other rates are off twentyfold, and their changes between like cases by 106%, which missed. The worst are its only two of transition metals: Ti(NMe2)4 with NH3 is ten million times too slow, for no known reason, and Fe(CO)4 with H2, which changes spin, 20,000 times too fast. Its 20 activation energies are off by 7 kJ/mol (42%), which missed. In that order CCSD(T), which lacks that Ti case, is off by 6%, 16%, elevenfold, eightfold and 21%. Four more cases have no calculated rate. Nearly all the rates are of silanes and germanes, and none is of Mo, W, Ru, Rh or Ir, nor of an exchange between centres, a silylation, an addition to an oxo or a transfer of O.", "In 47 random cases with a rate, most of them small, a separate search from other random starts gave one over ten times higher in 1 (2%), by 300,000 times, and over ten times lower in 2.", "DFT refines only the potential's lowest saddle for a stage, unless that fails. "], "molecules": {"VCl4": {"spin": "doublet", "reacting_bonds": ["V–Cl 2.12 Å, order 1.20"], "charges_e": ["V +0.34"], "dipole_D": 0.0, "symmetry_number": 12}, "Si2Cl6": {"spin": "singlet", "reacting_bonds": ["Si–Si 2.31 Å, order 0.90"], "charges_e": ["Si +0.24"], "dipole_D": 0.0, "symmetry_number": 6}, "V(SiCl3)Cl3": {"spin": "doublet", "reacting_bonds": ["V–Si 2.42 Å, order 0.91"], "charges_e": ["V +0.27"], "dipole_D": 1.27, "symmetry_number": 3}, "SiCl4": {"spin": "singlet", "reacting_bonds": ["Si–Cl 2.02 Å, order 1.25"], "charges_e": ["Si +0.34"], "dipole_D": 0.01, "symmetry_number": 12}}, "reaction_enthalpy_at_298_K_kJ_mol": {"ωB97M-V": -1.6, "PW6B95-D3(BJ)": 13.8, "PBE0-D3(BJ)": 19.7, "r²SCAN-D4": 31.7, "CCSD(T)": 11.7, "range": "33.3 kJ/mol, 212% of their mean size", "signs": "too near zero to tell"}, "of_which_zero_point_kJ_mol": -0.5, "reaction_entropy_at_298_K_J_mol_K": 3.7, "ωB97M-V_reaction_free_energy_at_1_bar_kJ_mol": {"100 °C": -2.8, "200 °C": -2.8, "300 °C": -2.9, "400 °C": -2.9}, "paths": [{"whole_spin": "doublet", "tries": 240, "path": "The lowest found. A lower one may exist.", "stages": [{"saddle_between": "the reactants' complex and the products' complex, by descents in DFT", "imaginary_mode_cm-1": "168i", "enthalpy_over_the_free_reactants_at_298_K_kJ_mol": {"ωB97M-V": 219.3, "PW6B95-D3(BJ)": 191.8, "PBE0-D3(BJ)": 205.9, "r²SCAN-D4": 216.0, "range": "27.5 kJ/mol, 13% of their mean size", "signs": "agree"}, "of_which_zero_point_kJ_mol": 2.4, "entropy_at_298_K_J_mol_K": -190.1, "parting": ["V–Cl 2.39 Å, order 0.62", "Si–Si 2.67 Å, order 0.45"], "forming": ["V–Si 2.75 Å, order 0.45", "Si–Cl 2.24 Å, order 0.74"], "other_bonds_between_the_two": ["V–Si 3.14 Å, order 0.20", "V–Cl 2.61 Å, order 0.37"], "charge_on_the_first_reactants_atoms_e": -0.09, "spin_on_them": 1.1, "structure_Å": "V 0.00 0.00 0.00; Cl 1.07 0.19 -1.85; Cl -2.12 0.46 -1.01; Cl 1.36 -1.45 0.85; Cl 0.34 2.03 0.62; Cl -1.14 -1.77 -3.10; Si -2.20 -1.75 -1.38; Cl -2.01 -3.76 -0.84; Cl -4.19 -1.69 -1.82; Si -1.66 -1.82 1.23; Cl -3.69 -1.92 1.48; Cl -0.87 -3.38 2.24; Cl -1.22 -0.09 2.31"}]}], "rates": {"°C": [100, 200, 300, 400], "log10_rate_constant_cm3_per_molecule_and_s": {"ωB97M-V": [-47.0, -40.3, -35.9, -32.7], "PW6B95-D3(BJ)": [-43.2, -37.2, -33.3, -30.6], "PBE0-D3(BJ)": [-45.1, -38.8, -34.6, -31.7], "r²SCAN-D4": [-46.6, -39.9, -35.6, -32.5], "range": [3.8, 3.1, 2.6, 2.1]}, "ωB97M-V_log10_chance_per_collision": [-37.3, -30.7, -26.3, -23.2], "ωB97M-V_limited_at_300_°C_by": "a saddle", "ωB97M-V_tunnelling_factor_at_the_highest_saddle": [1.0, 1.0, 1.0, 1.0]}, "run_times": ["search over shapes, conformers and spins, with the learned potential OrbMol-v2, 4 runs (5 to 8 atoms): 10 to 23 s each on 4 vCPUs (AMD EPYC, Intel Xeon).", "ωB97X-D3(BJ) relaxations and vibrations, and single points in four functionals, in PySCF, 2 runs (5 to 8 atoms): 1,473 to 7,638 s each on 16 vCPUs (AMD EPYC, Intel Xeon).", "ωB97X-D3(BJ) relaxations and vibrations, and single points in four functionals, in PySCF, 2 runs (5 to 8 atoms): 105 to 576 s each on 8 vCPUs (AMD EPYC).", "search for a reaction's path, with the learned potential OrbMol-v2, 2 runs (13 atoms): 375 to 934 s each on 16 vCPUs (AMD EPYC).", "ωB97X-D3(BJ) saddle search and vibrations, and single points in four functionals, in PySCF (13 atoms): 20,566 s on 32 vCPUs (Intel Xeon).", "CCSD(T) in a triple-zeta basis, and MP2 in that and a quadruple-zeta one, in PySCF, 2 runs (5 to 8 atoms): 1,259 to 1,452 s each on 16 vCPUs (AMD EPYC, Intel Xeon).", "CCSD(T) in a triple-zeta basis, and MP2 in that and a quadruple-zeta one, in PySCF (8 atoms): 14,879 s on 32 vCPUs (AMD EPYC).", "CCSD(T) in a triple-zeta basis, and MP2 in that and a quadruple-zeta one, in PySCF (5 atoms): 164 s on 8 vCPUs (AMD EPYC)."]}